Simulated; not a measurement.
{"property": "ideal shear strength", "host": "GaS", "host_structure": "β-GaS-type", "load": "shear on (0 0 0 1) along [1 -1 0 0]", "series": ["Ideal strengths of β-GaS-type GaS", "The ideal strength of β-GaS-type crystals in shear on (0 0 0 1) along [1 -1 0 0]"], "definition": "The crystal's (0 0 0 1) planes, whose normal is z, are sheared evenly towards [1 -1 0 0], which is x, with its atoms and the other five stresses relaxed. The ideal strength is the first peak of the true stress against the engineering strain, along a path that keeps the cell's periodicity and the symmetry that the load leaves. It is an upper bound for a crystal with no defects, and real ones usually fail far below it.", "method": "r²SCAN+rVV10, rev-vdW-DF2 and optB88-vdW each relaxed the crystal and followed its own path, in VASP 6.6.1 (a patched build), in a cell of 8 atoms with 768 k-points and Gaussian smearing of 0.1 eV. All values are from plane waves to 600 eV and the PAW datasets Ga_h and S_h. Stresses were corrected for the basis's Pulay stress. An optimiser of ours relaxed whatever the load's symmetry leaves free, until what was left should change the stress by about 1% or 0.02 GPa, though a point, even the peak, can be some 6% high where the crystal is about to give way. The highest point was then nudged, within that symmetry, and relaxed again more tightly. A fall of under 2% or 0.03 GPa isn't counted as a peak. The peak is the highest calculated point, so its strain can be off by half a step, and its stress can be about 2% low. The runs had no spin. r²SCAN+rVV10's path was tested near its highest stress, and further back if it was unstable there. The test took the phonons by finite displacements (Phonopy), at Γ alone, and long waves in every direction from the elastic constants under that stress. It misses instabilities at other wavevectors, and any that has healed by that strain. Wavevectors are in the conventional cell's reciprocal vectors. Gaps are those on the k-mesh. There is no spin–orbit coupling, zero-point motion or temperature.", "known_errors": "On the cases calculated so far, the main method missed its check against published measurements, most of them taken from abstracts or at second hand: a crystal's lowest limit in shear differed from the stress at an indenter's first pop-in by 38% (1.9 GPa) at the median of 22 crystals, and was the higher in 12, and the order was right in 83% of the pairs whose measurements differ by over 30%. In a sample of cases, a finer k-mesh with less smearing moved most peaks by under 1%, but several metals' by up to 7%. Where a curve pauses, the mesh can also decide whether that pause counts as the first peak, and so change the value severalfold. Single points in a second code, our DFT code, on the same structures gave most peak stresses within 2%, and all over 1 GPa within 6%. ", "doubts": ["Some of these results are doubtful; see the notes after them."], "strain_at_the_peak_percent": {"rev-vdW-DF2": 4.8, "optB88-vdW": 3.9}, "earlier_instability": "In r²SCAN+rVV10 no tested phonon or long wave is clearly unstable at a strain of 4.8%, where the stress is 100% of its highest.", "peak_stress_over_modulus_under_this_load_r2SCAN+rVV10": 0.035, "unstrained_crystal": {"space_group": "P6_3/mmc (194)", "conventional_cell_to_which_the_indices_refer": {"r2SCAN+rVV10": {"a_ang": 3.581, "c_ang": 15.567, "gamma": 120.0}, "rev-vdW-DF2": {"a_ang": 3.611, "c_ang": 15.587, "gamma": 120.0}, "optB88-vdW": {"a_ang": 3.631, "c_ang": 15.621, "gamma": 120.0}}, "modulus_under_this_load_from_the_elastic_constants_r2SCAN+rVV10_GPa": 10.5, "structure_r2SCAN+rVV10": {"cell_ang": [[3.101, 1.79, 0.0], [-3.101, 1.79, 0.0], [0.0, 0.0, 15.567]], "atoms_ang": ["Ga -1.034 1.790 2.674", "Ga 1.034 1.790 10.457", "Ga 1.034 1.790 12.894", "Ga -1.034 1.790 5.110", "S -1.034 1.790 9.385", "S 1.034 1.790 1.601", "S 1.034 1.790 6.183", "S -1.034 1.790 13.966"]}}, "path_r2SCAN+rVV10": {"columns": ["strain_percent", "stress_GPa", "energy_meV_per_atom", "volume_change_percent", "strain_along_z_percent", "the_Ga–S_bond_that_stretches_most_ang", "space_between_layers_ang", "gap_eV"], "rows": ["0.0 | 0.0 | 0.0 | 0.0 | 0.0 | 2.329 | 3.202 | 1.87", "1.4 | 0.17 | 0.2 | 0.1 | 0.0 | 2.329 | 3.207 | 1.87", "2.4 | 0.26 | 0.5 | 0.2 | 0.2 | 2.33 | 3.216 | 1.87", "3.0 | 0.26 | 0.6 | 0.2 | 0.2 | 2.33 | 3.216 | 1.87", "3.5 | 0.29 | 0.8 | 0.1 | 0.2 | 2.33 | 3.216 | 1.87", "3.9 | 0.28 | 0.9 | 0.3 | 0.3 | 2.33 | 3.229 | 1.87", "4.4 | 0.26 | 1.2 | 0.3 | 0.3 | 2.329 | 3.236 | 1.87", "4.8 | 0.37 | 1.3 | 0.3 | 0.3 | 2.33 | 3.234 | 1.87", "5.2 | 0.26 | 1.5 | 0.4 | 0.4 | 2.329 | 3.245 | 1.87"]}, "tests_of_stability_r2SCAN+rVV10": {"columns": ["strain_percent", "lowest_phonon", "stiffness_of_the_softest_long_wave_GPa"], "rows": ["4.8 | 0.49 THz at Γ | 1.8"]}, "path_rev-vdW-DF2_strain_percent_and_stress_GPa": "0.0 0.0; 1.4 0.14; 2.4 0.2; 3.0 0.24; 3.5 0.25; 3.9 0.25; 4.4 0.26; 4.8 0.27; 5.2 0.22", "path_optB88-vdW_strain_percent_and_stress_GPa": "0.0 0.0; 1.4 0.14; 2.4 0.18; 3.0 0.23; 3.5 0.26; 3.9 0.26; 4.4 0.25", "at_the_highest_stress_r2SCAN+rVV10": {"space_group": "C2/m (12)", "stresses_xx_yy_zz_yz_xz_xy_GPa_tension_positive": [0.0, 0.0, -0.01, 0.0, 0.37, 0.0], "bonds_in_the_cell_with_their_lengths_unstrained_and_here_ang": ["2 Ga–Ga: 2.44 to 2.44", "12 Ga–S: 2.33 to 2.33"], "structure": {"cell_ang": [[3.1, 1.791, 0.0], [-3.1, 1.791, 0.0], [0.749, 0.0, 15.62]], "atoms_ang": ["Ga -0.813 1.791 2.689", "Ga 1.537 1.791 10.494", "Ga 1.562 1.791 12.931", "Ga -0.788 1.791 5.126", "S -0.532 1.791 9.422", "S 1.254 1.791 1.617", "S 1.281 1.791 6.199", "S -0.505 1.791 14.003"]}}, "notes_on_the_results": {"doubts": ["In r²SCAN+rVV10 the structure changes abruptly, or the stress dips, just past 2.4% strain and 0.26 GPa, so its highest stress may be another form's.", "In rev-vdW-DF2 the structure changes abruptly, or the stress dips, just past 3.5% strain and 0.25 GPa, so its highest stress may be another form's."]}, "run_times": ["r²SCAN+rVV10 relaxation of the crystal, in VASP (8 atoms): 2,507 s on 16 vCPUs (AMD EPYC).", "r²SCAN+rVV10 relaxations along the path, in VASP, 15 runs (8 atoms): 1,643 to 7,540 s each on 16 vCPUs (AMD EPYC, Intel Xeon).", "r²SCAN+rVV10 phonons and stiffness of the unstrained crystal, in VASP (32 atoms): 8,482 s on 32 vCPUs (Intel Xeon).", "r²SCAN+rVV10 phonons and stiffness of the strained crystal, in VASP (8 atoms): 5,678 s on 32 vCPUs (Intel Xeon).", "rev-vdW-DF2 relaxation of the crystal, in VASP (8 atoms): 272 s on 16 vCPUs (Intel Xeon).", "rev-vdW-DF2 relaxations along the path, in VASP, 5 runs (8 atoms): 1,263 to 1,715 s each on 16 vCPUs (AMD EPYC, Intel Xeon).", "optB88-vdW relaxation of the crystal, in VASP (8 atoms): 288 s on 16 vCPUs (AMD EPYC).", "optB88-vdW relaxations along the path, in VASP, 5 runs (8 atoms): 661 to 2,625 s each on 16 vCPUs (AMD EPYC, Intel Xeon)."]}